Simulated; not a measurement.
{"series": "Wet etching by water, helped by H₃PO₄, with 3 further water molecules: Si(NH₂)₃ bound to SiH₃ through a bridge", "what_changes": "the bridge", "about": "These values are gathered from the members' own records, and the series may have further members that aren't given here. A pair of members is compared in the methods that have both. The methods disagree on it if two put it in opposite orders, each by more than any stated margin, and it's otherwise too close to tell if one is within that margin. Signs are counted likewise. A percentage is null where the mean size is within the margin. Agreement between methods doesn't show that they're right.", "quantities": [{"quantity": "the free-energy barrier at 25 °C, in kJ/mol, as the largest rise from the separate reactants, their complex or an intermediate", "methods_and_checks": ["Each cluster is a free molecule, whose name gives the bond that breaks after a dash, or as atoms 1 and 2 of its SMILES, and one step's rate isn't a film's etch rate. The functionals' values are def2-TZVPD single points by PySCF 2.15.1, in SMD water unless another continuum is named, on B3LYP-D4's structures, which a learned potential proposed, and with B3LYP-D4's vibrations. Any CCSD(T) is Psi4 1.11's DLPNO, with MP2's correction to the basis limit and ωB97M-V's solvation. The separate reactants are the cluster alone, and the etchant with its waters, each at 1 mol/L but for water, which is pure. Every method's barrier is along the path whose top is the lowest found by ωB97M-V, though it may start from a minimum beside that path, and every method's highest free energy is on that same path, which needn't be the lowest by the other methods. These calculations missed their check against measurements. ωB97M-V's barriers are 13 kJ/mol (17%) off on average for molecules in water, and order 49 of 53 clearly different pairs rightly, but its differences are about as far off as the measured ones are large. Against films' etch rates it's 27 kJ/mol (30%) off for Si, Ge and their compounds, and 44 (54%) too low for metals' oxides. It orders only 24 of 35 clear pairs of films rightly, and wrongly makes nitride faster than silica in dilute HF, and Ge slower than Si in H₂O₂.", "Water's own path also runs in such a bath, so a barrier above water's doesn't mean that this etchant slows the step."]}, {"quantity": "the path's highest free energy above the separate reactants at 25 °C, in kJ/mol", "methods_and_checks": ["Each cluster is a free molecule, whose name gives the bond that breaks after a dash, or as atoms 1 and 2 of its SMILES, and one step's rate isn't a film's etch rate. The functionals' values are def2-TZVPD single points by PySCF 2.15.1, in SMD water unless another continuum is named, on B3LYP-D4's structures, which a learned potential proposed, and with B3LYP-D4's vibrations. Any CCSD(T) is Psi4 1.11's DLPNO, with MP2's correction to the basis limit and ωB97M-V's solvation. The separate reactants are the cluster alone, and the etchant with its waters, each at 1 mol/L but for water, which is pure. Every method's barrier is along the path whose top is the lowest found by ωB97M-V, though it may start from a minimum beside that path, and every method's highest free energy is on that same path, which needn't be the lowest by the other methods. These calculations missed their check against measurements. ωB97M-V's barriers are 13 kJ/mol (17%) off on average for molecules in water, and order 49 of 53 clearly different pairs rightly, but its differences are about as far off as the measured ones are large. Against films' etch rates it's 27 kJ/mol (30%) off for Si, Ge and their compounds, and 44 (54%) too low for metals' oxides. It orders only 24 of 35 clear pairs of films rightly, and wrongly makes nitride faster than silica in dilute HF, and Ge slower than Si in H₂O₂.", "Water's own path also runs in such a bath, so a barrier above water's doesn't mean that this etchant slows the step."], "members": [{"member": "Si(NH₂)₃–OSiH₃", "ωB97M-V": 15.4, "PBE0-D3(BJ)": 9.7, "r²SCAN-D4": 8.4, "LC-ωPBE-D3(BJ)": 10.4, "ωB97M-V in C-PCM": 26.2}, {"member": "Si(NH₂)₃–NHSiH₃", "ωB97M-V": 5.1, "PBE0-D3(BJ)": 2.6, "r²SCAN-D4": 1.7, "LC-ωPBE-D3(BJ)": -1.5, "ωB97M-V in C-PCM": 17.1}, {"member": "Si(NH₂)₃–N(SiH₃)₂", "ωB97M-V": 10.6, "PBE0-D3(BJ)": 7.9, "r²SCAN-D4": 8.2, "LC-ωPBE-D3(BJ)": 5.8, "ωB97M-V in C-PCM": 21.6}], "agreement": {"margin": 4.0, "all methods": {"on_each_member's_sign": {"agree": 2, "disagree": 0, "too_close_to_tell": 1}, "on_each_pair's_order": {"agree": 2, "disagree": 0, "too_close_to_tell": 1}}, "PBE0-D3(BJ) against ωB97M-V": {"on_each_member's_sign": {"agree": 2, "disagree": 0, "too_close_to_tell": 1}, "on_each_pair's_order": {"agree": 2, "disagree": 0, "too_close_to_tell": 1}, "mean_difference": -3.63, "mean_absolute_difference_as_percent_of_the_mean_size": 35.0, "mean_absolute_difference_in_changes_between_members_as_percent_of_their_mean_size": 31.1}, "r²SCAN-D4 against ωB97M-V": {"on_each_member's_sign": {"agree": 2, "disagree": 0, "too_close_to_tell": 1}, "on_each_pair's_order": {"agree": 2, "disagree": 0, "too_close_to_tell": 1}, "mean_difference": -4.27, "mean_absolute_difference_as_percent_of_the_mean_size": 41.2, "mean_absolute_difference_in_changes_between_members_as_percent_of_their_mean_size": 44.7}, "LC-ωPBE-D3(BJ) against ωB97M-V": {"on_each_member's_sign": {"agree": 2, "disagree": 0, "too_close_to_tell": 1}, "on_each_pair's_order": {"agree": 3, "disagree": 0}, "mean_difference": -5.47, "mean_absolute_difference_as_percent_of_the_mean_size": 52.7, "mean_absolute_difference_in_changes_between_members_as_percent_of_their_mean_size": 17.5}, "ωB97M-V in C-PCM against ωB97M-V": {"on_each_member's_sign": {"agree": 3, "disagree": 0}, "on_each_pair's_order": {"agree": 3, "disagree": 0}, "mean_difference": 11.3, "mean_absolute_difference_as_percent_of_the_mean_size": 108.7, "mean_absolute_difference_in_changes_between_members_as_percent_of_their_mean_size": 11.7}}}]}